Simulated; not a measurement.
{"material": "Fm-3m BaTe(100) on P4mm BaTiO₃(100)", "family": "junctions of semiconductors and insulators", "design": {"substrate": "BaTiO3", "film": "BaTe", "fit": 1}, "method": "One abrupt interface between two stoichiometric slabs in vacuum, at 0 K, with the film strained to the substrate. Indices are on the axes of each space group's standard setting. Each crystal was relaxed beforehand in r²SCAN+rVV10 in VASP. The learned potential PET-MAD ranked its faces and endings, and with D3 chose the arrangement, and but for magnetic metals and some other magnets set the film's thinning and inner displacements and each slab's far face, which DFT holds as they are. r²SCAN+rVV10 in our DFT code (PAW, 480 eV, dipole correction) relaxed up to 6 Å on each side of the interface, and the same atoms of each slab alone, for up to three pairs of endings. The values are those of the pair with the highest work of separation less the cost of its two cuts, which is the potential's less what the bare slabs gain in DFT. Band edges are those of the unstrained bulk crystals in HSE06, plus any spin–orbit shift from r²SCAN in VASP, lined up by the atoms' potentials in each slab's middle, and followed to the interface along any field there.", "check_against_measurements": {"summary": "The valence offsets were compared with published measurements on 103 pairs, whatever face was measured, and the conduction offsets on 40, many of them derived from measured gaps. They were 0.91 and 0.93 eV off (root mean square). Half of the valence offsets were within 0.38 eV, but 19 missed by over 1 eV, and the worst by 3.9 eV. Sorted afterwards, those with a face that is said to be made neutral by a partly filled plane, or with a warning of a field, did no better than predicting no change, and those with a gap of over 6 eV were about 1.2 eV off. The work and the dipole are unchecked. About a fifth of the library was added after this comparison: most of its magnets, ordered alloys and semimetals, every crystal of over 24 atoms, and those with Pr, Nd or a noble gas.", "properties": {"valence offset": {"bar": "missed, with a mean error in a change of 0.92 eV, against a bar of 0.35 and 1.76 for predicting no change", "least_change_taken_as_resolved": "0.95 eV"}, "conduction offset": {"bar": "missed, with a mean error in a change of 0.70 eV, against a bar of 0.35 and 1.42 for predicting no change", "least_change_taken_as_resolved": "0.95 eV"}}}, "known_limit": "Our DFT code often warns that a k-mesh, which is shifted off Γ, lacks the crystal's symmetry. For 107 bulk crystals with that warning, the HSE06 gaps were within 0.1 eV of VASP's. Its effect on the slabs is untested.", "warnings": ["Nothing tests how far the two crystals would react in time, or whether this interface could be grown. Other faces, endings or oxygen contents can give very different values."], "caution": "Some of these results are doubtful; see the notes after them.", "substrate": {"formula": "BaTiO3", "space_group": "P4mm", "lattice_lengths_A": [3.976, 3.976, 4.038], "face": "(100)", "cells_in_the_ending": 1, "outer_planes_before_relaxing": "TiO₂, BaO at 2.0 Å", "on_the_relaxed_bare_face": "each element's outermost atom lies at a depth of 0.0 Å for O, 0.1 Å for Ti and 1.9 Å for Ba", "hse06_gap_eV": 3.28, "r2scan_rvv10_gap_without_spin_orbit_coupling_eV": 2.21, "spin_orbit_coupling_included": true, "bare_ionisation_energy_eV": 7.45, "bare_electron_affinity_eV": 4.17}, "film": {"formula": "BaTe", "space_group": "Fm-3m", "lattice_lengths_A": [7.02, 7.02, 7.02], "face": "(100)", "cells_in_the_ending": 1, "outer_planes_before_relaxing": "BaTe, BaTe at 3.5 Å", "on_the_relaxed_bare_face": "each element's outermost atom lies at a depth of 0.0 Å for Te and 0.1 Å for Ba", "note": "The lattice lengths are the unstrained crystal's, and the bare levels the strained film's.", "hse06_gap_eV": 2.04, "r2scan_rvv10_gap_without_spin_orbit_coupling_eV": 1.92, "spin_orbit_coupling_included": true, "bare_ionisation_energy_eV": 4.64, "bare_electron_affinity_eV": 2.59}, "fit": "5 cells of BaTe(100) on 8 of BaTiO₃(100), with [031] along [011], in 128.4 Å² and 260 atoms; the film is strained by +2.9% and +1.3% in the plane and −0.3% along its normal", "values": {"valence_offset_eV": 2.54, "conduction_offset_eV": 1.3, "work_of_separation_J_per_m2": 0.66, "shortest_distance_across_A": 2.59, "interface_dipole_eV": -0.28, "alignment": "staggered (type II), with the lower conduction edge in BaTiO₃ and the higher valence edge in BaTe"}, "standard_errors": {}, "definitions": {"valence_offset_eV": "The film's valence edge less the substrate's.", "conduction_offset_eV": "The film's conduction edge less the substrate's.", "work_of_separation_J_per_m2": "The energy to part the interface into two relaxed slabs, with the film still strained.", "shortest_distance_across_A": "The shortest distance between an atom of the substrate and one of the film.", "interface_dipole_eV": "How far joining raises the film's levels against the substrate's, from where a common vacuum level puts them."}, "search": ["the learned potential PET-MAD, with D3's dispersion, relaxed 32 placings of 2 pairs of endings, and has a work of separation of 0.73 J/m² for this one", "BaTiO₃ ends, before relaxing and in one cell of its face, in TiO₂, BaO at 2.0 Å", "BaTe ends, before relaxing and in one cell of its face, in BaTe, BaTe at 3.5 Å"], "other_endings": ["in the same DFT with BaTiO₃ ending in BaO, TiO₂ at 2.0 Å, which ranks 0.30 J/m² behind: valence offset +0.31 eV, conduction offset −0.93 eV, dipole +1.12 eV and work of separation 0.37 J/m², with a bare ionisation energy of 3.83 eV for BaTiO₃ and Ba–O nearest across (its joined cell's furthest atom, of O, moved 0.70 Å; less sure, for the start of a reaction or of mixing)"], "bonding": "shortest distance across 2.59 Å (Ba–O, the film's atom first); contacts within 1.17 times their covalent radii and 0.7 Å of both atoms' shortest: Ba–O 7.8 per nm² at 2.59–3.05 Å, Te–Ti 3.1 per nm² at 2.82–3.12 Å, Ba–Ti 1.6 per nm² at 3.41–3.43 Å", "structure": {"cell_A": [[7.952, 8.076, 0.0], [-7.952, 8.076, 0.0], [0.0, 0.0, 51.2]], "symbols": "Ba O Ti O O Ba O Ti O O Ba O Ti O O Ba O Ti O O Ba O Ti O O Ba O Ti O O Ba O Ti O O Ba O Ti O O Ba O Ti O O Ba O Ti O O Ba O Ti O O Ba O Ti O O Ba O Ti O O Ba O Ti O O Ba O Ti O O Ba O Ti O O Ba O Ti O O Ba O Ti O O Ba O Ti O O Ba O Ti O O Ba O Ti O O Ba O Ti O O Ba O Ti O O Ba O Ti O O Ba O Ti O O Ba O Ti O O Ba O Ti O O Ba O Ti O O Ba O Ti O O Ba O Ti O O Ba O Ti O O Ba O Ti O O Ba O Ti O O Ba O Ti O O Ba O Ti O O Ba O Ti O O Ba O Ti O O Ba O Ti O O Ba O Ti O O Ba O Ti O O Ba Te Ba Te Ba Te Ba Te Ba Te Ba Te Ba Te Ba Te Ba Te Ba Te Ba Te Ba Te Ba Te Ba Te Ba Te Ba Te Ba Te Ba Te Ba Te Ba Te Ba Te Ba Te Ba Te Ba Te Ba Te Ba Te Ba Te Ba Te Ba Te Ba Te", "substrate_atoms": 200, "positions_from_the_learned_potential_A": [[-3.97, 4.06, 6.59], [-2.0, 6.01, 6.55], [-1.97, 6.11, 8.44], [-1.99, 8.01, 8.45], [-3.98, 6.02, 8.46], [-3.97, 4.05, 10.5], [-1.99, 6.01, 10.49], [-1.99, 6.13, 12.46], [-1.99, 7.99, 12.46], [-3.98, 6.01, 12.46], [-3.98, 4.05, 14.45], [-1.99, 6.01, 14.45], [-1.99, 6.13, 16.44], [-1.99, 7.99, 16.44], [-3.98, 6.01, 16.44], [-3.98, 4.05, 18.42], [-1.99, 6.01, 18.42], [-2.07, 6.13, 20.36], [-1.99, 7.97, 20.45], [-3.95, 5.99, 20.41], [3.87, 12.02, 22.44], [-2.0, 5.92, 22.36], [-2.17, 5.85, 24.21], [-2.07, 7.57, 24.64], [-4.02, 5.83, 24.2], [-3.97, 8.1, 6.59], [-2.0, 10.04, 6.55], [-1.97, 10.15, 8.44], [-1.99, 12.04, 8.45], [-3.98, 10.06, 8.46], [-3.97, 8.09, 10.5], [-1.99, 10.05, 10.49], [-1.99, 10.16, 12.46], [-1.99, 12.03, 12.46], [-3.98, 10.05, 12.46], [-3.98, 8.09, 14.45], [-1.99, 10.05, 14.45], [-1.99, 10.16, 16.44], [-1.99, 12.03, 16.44], [-3.98, 10.05, 16.44], [-3.98, 8.09, 18.42], [-1.99, 10.05, 18.42], [-2.04, 10.19, 20.42], [-1.95, 12.03, 20.42], [-3.92, 10.06, 20.43], [-3.93, 8.09, 22.47], [-1.99, 10.13, 22.5], [-2.11, 10.44, 24.49], [-1.9, 12.23, 24.5], [-4.07, 10.09, 24.29], [0.01, 0.02, 6.59], [-5.97, 10.04, 6.55], [2.0, 2.07, 8.44], [1.99, 3.97, 8.45], [-0.01, 1.98, 8.46], [0.0, 0.01, 10.5], [-5.97, 10.05, 10.49], [1.99, 2.09, 12.46], [1.99, 3.95, 12.46], [-0.0, 1.97, 12.46], [-0.0, 0.01, 14.45], [-5.96, 10.05, 14.45], [1.99, 2.09, 16.44], [1.99, 3.95, 16.44], [-0.0, 1.97, 16.44], [-0.0, 0.01, 18.42], [-5.96, 10.05, 18.42], [1.94, 2.09, 20.32], [2.01, 3.94, 20.39], [0.05, 1.96, 20.38], [-7.91, 8.03, 22.39], [-5.97, 10.06, 22.33], [2.05, 2.19, 24.12], [2.04, 4.02, 24.26], [0.06, 1.97, 24.4], [0.01, 4.06, 6.59], [1.98, 6.01, 6.55], [2.0, 6.11, 8.44], [1.99, 8.01, 8.45], [-0.01, 6.02, 8.46], [0.0, 4.05, 10.5], [1.99, 6.01, 10.49], [1.99, 6.13, 12.46], [1.99, 7.99, 12.46], [-0.0, 6.01, 12.46], [-0.0, 4.05, 14.45], [1.99, 6.01, 14.45], [1.99, 6.13, 16.44], [1.99, 7.99, 16.44], [-0.0, 6.01, 16.44], [-0.0, 4.05, 18.42], [1.99, 6.01, 18.42], [1.9, 6.15, 20.35], [1.99, 7.99, 20.4], [0.04, 6.01, 20.41], [-0.02, 4.04, 22.32], [2.03, 6.0, 22.34], [1.77, 6.04, 24.17], [1.94, 7.86, 24.37], [0.01, 5.91, 24.23], [0.01, 8.1, 6.59], [1.98, 10.04, 6.55], [2.0, 10.15, 8.44], [1.99, 12.04, 8.45], [-0.01, 10.06, 8.46], [0.0, 8.09, 10.5], [1.99, 10.05, 10.49], [1.99, 10.16, 12.46], [1.99, 12.03, 12.46], [-0.0, 10.05, 12.46], [-0.0, 8.09, 14.45], [1.99, 10.05, 14.45], [1.99, 10.16, 16.44], [1.99, 12.03, 16.44], [-0.0, 10.05, 16.44], [-0.0, 8.09, 18.42], [1.99, 10.05, 18.42], [1.89, 10.13, 20.44], [2.0, 11.99, 20.46], [0.02, 10.03, 20.46], [-0.13, 8.16, 22.6], [1.99, 9.96, 22.47], [2.27, 9.92, 24.54], [1.88, 11.65, 24.65], [-0.47, 9.89, 24.87], [0.01, 12.13, 6.59], [1.98, 14.08, 6.55], [-5.95, 6.11, 8.44], [-5.97, 8.01, 8.45], [-0.01, 14.09, 8.46], [0.0, 12.13, 10.5], [1.99, 14.09, 10.49], [-5.96, 6.13, 12.46], [-5.96, 7.99, 12.46], [-0.0, 14.09, 12.46], [-0.0, 12.13, 14.45], [1.99, 14.09, 14.45], [-5.96, 6.13, 16.44], [-5.96, 7.99, 16.44], [-0.0, 14.09, 16.44], [-0.0, 12.13, 18.42], [1.99, 14.09, 18.42], [-6.0, 6.13, 20.42], [-5.92, 7.98, 20.41], [0.04, 14.08, 20.43], [0.07, 12.13, 22.56], [1.99, 14.13, 22.43], [-5.93, 6.32, 24.44], [-5.92, 8.12, 24.48], [0.23, 14.04, 24.56], [3.99, 4.06, 6.59], [-2.0, 14.08, 6.55], [5.98, 6.11, 8.44], [5.96, 8.01, 8.45], [3.97, 6.02, 8.46], [3.98, 4.05, 10.5], [-1.99, 14.09, 10.49], [5.96, 6.13, 12.46], [5.96, 7.99, 12.46], [3.98, 6.01, 12.46], [3.98, 4.05, 14.45], [-1.99, 14.09, 14.45], [5.96, 6.13, 16.44], [5.96, 7.99, 16.44], [3.98, 6.01, 16.44], [3.98, 4.05, 18.42], [-1.99, 14.09, 18.42], [5.94, 6.13, 20.38], [6.0, 7.99, 20.42], [4.04, 6.02, 20.42], [4.02, 4.12, 22.39], [-1.94, 14.1, 22.46], [5.89, 6.24, 24.38], [6.05, 8.09, 24.18], [4.11, 6.08, 24.57], [3.99, 8.1, 6.59], [5.96, 10.04, 6.55], [-1.97, 2.07, 8.44], [-1.99, 3.97, 8.45], [3.97, 10.06, 8.46], [3.98, 8.09, 10.5], [5.96, 10.05, 10.49], [-1.99, 2.09, 12.46], [-1.99, 3.95, 12.46], [3.98, 10.05, 12.46], [3.98, 8.09, 14.45], [5.96, 10.05, 14.45], [-1.99, 2.09, 16.44], [-1.99, 3.95, 16.44], [3.98, 10.05, 16.44], [3.98, 8.09, 18.42], [5.96, 10.05, 18.42], [5.9, 10.16, 20.32], [-1.98, 3.93, 20.37], [4.03, 10.01, 20.43], [3.96, 8.04, 22.41], [-1.93, 2.03, 22.37], [-1.79, 1.97, 24.17], [-2.03, 3.83, 24.54], [4.08, 9.94, 24.53], [1.74, 9.2, 44.57], [0.15, 12.44, 44.65], [0.15, 12.44, 41.19], [1.73, 9.21, 41.17], [1.73, 9.21, 37.69], [0.14, 12.44, 37.69], [0.14, 12.44, 34.19], [1.73, 9.21, 34.19], [1.75, 9.25, 30.72], [0.13, 12.41, 30.7], [0.11, 12.22, 26.71], [2.03, 9.28, 27.36], [6.51, 7.59, 44.57], [4.92, 10.82, 44.65], [4.92, 10.82, 41.19], [6.5, 7.6, 41.17], [6.5, 7.59, 37.69], [4.91, 10.82, 37.69], [4.91, 10.82, 34.19], [6.5, 7.59, 34.19], [6.49, 7.53, 30.67], [4.92, 10.86, 30.7], [4.87, 11.2, 27.13], [6.44, 7.37, 27.26], [0.15, 4.36, 44.57], [-1.44, 7.59, 44.65], [-1.44, 7.59, 41.19], [0.14, 4.37, 41.17], [0.14, 4.36, 37.69], [-1.45, 7.59, 37.69], [-1.45, 7.59, 34.19], [0.14, 4.36, 34.19], [0.14, 4.4, 30.7], [-1.43, 7.61, 30.7], [-1.06, 7.83, 27.01], [0.23, 4.48, 27.35], [-3.03, 10.82, 44.57], [3.33, 5.98, 44.65], [3.33, 5.98, 41.19], [-3.04, 10.83, 41.17], [-3.04, 10.82, 37.69], [3.32, 5.98, 37.69], [3.32, 5.98, 34.19], [-3.04, 10.82, 34.19], [-2.99, 10.77, 30.69], [3.35, 5.97, 30.78], [3.45, 5.84, 27.32], [-3.08, 10.64, 27.32], [-4.62, 5.97, 44.57], [-6.22, 9.21, 44.65], [-6.21, 9.21, 41.19], [-4.63, 5.98, 41.17], [-4.63, 5.98, 37.69], [-6.22, 9.21, 37.69], [-6.22, 9.21, 34.19], [-4.63, 5.98, 34.19], [-4.68, 5.98, 30.65], [-6.25, 9.2, 30.74], [-6.46, 9.1, 27.29], [-4.91, 6.05, 27.23]], "relaxed_positions_A": [[-3.97, 4.06, 6.59], [-2.0, 6.01, 6.55], [-1.97, 6.11, 8.44], [-1.99, 8.01, 8.45], [-3.98, 6.02, 8.46], [-3.97, 4.05, 10.5], [-1.99, 6.01, 10.49], [-1.99, 6.13, 12.46], [-1.99, 7.99, 12.46], [-3.98, 6.01, 12.46], [-3.98, 4.05, 14.45], [-1.99, 6.01, 14.45], [-1.99, 6.13, 16.44], [-1.99, 7.99, 16.44], [-3.98, 6.01, 16.44], [-3.98, 4.05, 18.42], [-1.99, 6.01, 18.42], [-2.07, 6.13, 20.39], [-1.99, 7.97, 20.46], [-3.95, 5.99, 20.41], [3.86, 12.0, 22.46], [-2.0, 5.92, 22.36], [-2.17, 5.85, 24.22], [-2.07, 7.57, 24.65], [-4.02, 5.84, 24.18], [-3.97, 8.1, 6.59], [-2.0, 10.04, 6.55], [-1.97, 10.15, 8.44], [-1.99, 12.04, 8.45], [-3.98, 10.06, 8.46], [-3.97, 8.09, 10.5], [-1.99, 10.05, 10.49], [-1.99, 10.16, 12.46], [-1.99, 12.03, 12.46], [-3.98, 10.05, 12.46], [-3.98, 8.09, 14.45], [-1.99, 10.05, 14.45], [-1.99, 10.16, 16.44], [-1.99, 12.03, 16.44], [-3.98, 10.05, 16.44], [-3.98, 8.09, 18.42], [-1.99, 10.05, 18.42], [-2.03, 10.2, 20.47], [-1.96, 12.03, 20.42], [-3.94, 10.06, 20.42], [-3.94, 8.09, 22.48], [-2.0, 10.14, 22.47], [-2.13, 10.46, 24.54], [-1.89, 12.24, 24.51], [-4.08, 10.09, 24.25], [0.01, 0.02, 6.59], [-5.97, 10.04, 6.55], [2.0, 2.07, 8.44], [1.99, 3.97, 8.45], [-0.01, 1.98, 8.46], [0.0, 0.01, 10.5], [-5.97, 10.05, 10.49], [1.99, 2.09, 12.46], [1.99, 3.95, 12.46], [0.0, 1.97, 12.46], [0.0, 0.01, 14.45], [-5.96, 10.05, 14.45], [1.99, 2.09, 16.44], [1.99, 3.95, 16.44], [0.0, 1.97, 16.44], [0.0, 0.01, 18.42], [-5.96, 10.05, 18.42], [1.96, 2.1, 20.34], [2.01, 3.94, 20.39], [0.04, 1.96, 20.38], [-7.9, 8.03, 22.39], [-6.0, 10.05, 22.34], [2.05, 2.19, 24.13], [2.03, 4.01, 24.24], [0.04, 1.96, 24.41], [0.01, 4.06, 6.59], [1.98, 6.01, 6.55], [2.0, 6.11, 8.44], [1.99, 8.01, 8.45], [-0.01, 6.02, 8.46], [0.0, 4.05, 10.5], [1.99, 6.01, 10.49], [1.99, 6.13, 12.46], [1.99, 7.99, 12.46], [0.0, 6.01, 12.46], [0.0, 4.05, 14.45], [1.99, 6.01, 14.45], [1.99, 6.13, 16.44], [1.99, 7.99, 16.44], [0.0, 6.01, 16.44], [0.0, 4.05, 18.42], [1.99, 6.01, 18.42], [1.91, 6.16, 20.37], [1.99, 7.99, 20.39], [0.04, 6.01, 20.41], [-0.02, 4.03, 22.32], [2.04, 6.01, 22.36], [1.76, 6.04, 24.2], [1.92, 7.87, 24.36], [0.0, 5.92, 24.2], [0.01, 8.1, 6.59], [1.98, 10.04, 6.55], [2.0, 10.15, 8.44], [1.99, 12.04, 8.45], [-0.01, 10.06, 8.46], [0.0, 8.09, 10.5], [1.99, 10.05, 10.49], [1.99, 10.16, 12.46], [1.99, 12.03, 12.46], [0.0, 10.05, 12.46], [0.0, 8.09, 14.45], [1.99, 10.05, 14.45], [1.99, 10.16, 16.44], [1.99, 12.03, 16.44], [0.0, 10.05, 16.44], [0.0, 8.09, 18.42], [1.99, 10.05, 18.42], [1.89, 10.14, 20.48], [1.99, 12.0, 20.46], [0.01, 10.03, 20.45], [-0.14, 8.18, 22.62], [1.98, 9.96, 22.43], [2.27, 9.89, 24.62], [1.87, 11.62, 24.64], [-0.49, 9.89, 24.86], [0.01, 12.13, 6.59], [1.98, 14.08, 6.55], [-5.95, 6.11, 8.44], [-5.97, 8.01, 8.45], [-0.01, 14.09, 8.46], [0.0, 12.13, 10.5], [1.99, 14.09, 10.49], [-5.96, 6.13, 12.46], [-5.96, 7.99, 12.46], [0.0, 14.09, 12.46], [0.0, 12.13, 14.45], [1.99, 14.09, 14.45], [-5.96, 6.13, 16.44], [-5.96, 7.99, 16.44], [0.0, 14.09, 16.44], [0.0, 12.13, 18.42], [1.99, 14.09, 18.42], [-6.0, 6.13, 20.45], [-5.93, 7.98, 20.41], [0.03, 14.08, 20.42], [0.08, 12.12, 22.59], [1.99, 14.13, 22.41], [-5.92, 6.33, 24.48], [-5.93, 8.12, 24.49], [0.23, 14.05, 24.55], [3.99, 4.06, 6.59], [-2.0, 14.08, 6.55], [5.98, 6.11, 8.44], [5.96, 8.01, 8.45], [3.97, 6.02, 8.46], [3.98, 4.05, 10.5], [-1.99, 14.09, 10.49], [5.96, 6.13, 12.46], [5.96, 7.99, 12.46], [3.98, 6.01, 12.46], [3.98, 4.05, 14.45], [-1.99, 14.09, 14.45], [5.96, 6.13, 16.44], [5.96, 7.99, 16.44], [3.98, 6.01, 16.44], [3.98, 4.05, 18.42], [-1.99, 14.09, 18.42], [5.95, 6.14, 20.41], [6.0, 7.99, 20.43], [4.04, 6.02, 20.41], [4.03, 4.13, 22.4], [-1.93, 14.08, 22.44], [5.89, 6.26, 24.39], [6.03, 8.08, 24.14], [4.11, 6.08, 24.57], [3.99, 8.1, 6.59], [5.96, 10.04, 6.55], [-1.97, 2.07, 8.44], [-1.99, 3.97, 8.45], [3.97, 10.06, 8.46], [3.98, 8.09, 10.5], [5.96, 10.05, 10.49], [-1.99, 2.09, 12.46], [-1.99, 3.95, 12.46], [3.98, 10.05, 12.46], [3.98, 8.09, 14.45], [5.96, 10.05, 14.45], [-1.99, 2.09, 16.44], [-1.99, 3.95, 16.44], [3.98, 10.05, 16.44], [3.98, 8.09, 18.42], [5.96, 10.05, 18.42], [5.9, 10.16, 20.34], [-1.98, 3.93, 20.37], [4.03, 10.02, 20.43], [3.94, 8.05, 22.42], [-1.94, 2.04, 22.39], [-1.8, 1.98, 24.19], [-2.05, 3.83, 24.54], [4.07, 9.93, 24.54], [1.75, 9.22, 44.58], [0.16, 12.45, 44.66], [0.16, 12.46, 41.2], [1.74, 9.23, 41.18], [1.74, 9.22, 37.7], [0.15, 12.45, 37.7], [0.15, 12.45, 34.2], [1.74, 9.22, 34.2], [1.75, 9.27, 30.77], [0.15, 12.43, 30.65], [0.11, 12.24, 26.72], [2.05, 9.31, 27.37], [6.52, 7.61, 44.58], [4.93, 10.84, 44.66], [4.93, 10.84, 41.2], [6.52, 7.61, 41.18], [6.51, 7.61, 37.7], [4.92, 10.84, 37.7], [4.92, 10.84, 34.2], [6.51, 7.61, 34.2], [6.5, 7.55, 30.71], [4.94, 10.87, 30.66], [4.89, 11.23, 27.15], [6.43, 7.42, 27.23], [0.16, 4.38, 44.58], [-1.43, 7.61, 44.66], [-1.43, 7.61, 41.2], [0.15, 4.38, 41.18], [0.15, 4.38, 37.7], [-1.44, 7.61, 37.7], [-1.44, 7.61, 34.2], [0.15, 4.38, 34.2], [0.14, 4.43, 30.73], [-1.43, 7.63, 30.66], [-1.06, 7.86, 27.02], [0.25, 4.55, 27.32], [-3.02, 10.84, 44.58], [3.34, 5.99, 44.66], [3.34, 6.0, 41.2], [-3.03, 10.84, 41.18], [-3.03, 10.84, 37.7], [3.33, 5.99, 37.7], [3.33, 5.99, 34.2], [-3.03, 10.84, 34.2], [-2.99, 10.81, 30.73], [3.35, 5.98, 30.76], [3.46, 5.86, 27.33], [-3.09, 10.64, 27.3], [-4.61, 5.99, 44.58], [-6.21, 9.22, 44.66], [-6.2, 9.23, 41.2], [-4.62, 6.0, 41.18], [-4.62, 5.99, 37.7], [-6.21, 9.22, 37.7], [-6.21, 9.22, 34.2], [-4.62, 5.99, 34.2], [-4.66, 6.0, 30.7], [-6.24, 9.22, 30.71], [-6.47, 9.14, 27.3], [-4.93, 6.08, 27.22]], "largest_force_eV_per_A": 0.021}, "notes_on_the_results": {"warnings": ["The crystals have begun to react or mix, and the values include that. These atoms have lost at least half of their shortest bonds to their own crystal, and are bonded to the other: 1 O of BaTiO₃ (from Ti to Ba)."]}, "run_times": ["structure search with the learned potential PET-MAD and D3 (260 atoms): 719 s on 16 vCPUs (AMD EPYC).", "r²SCAN+rVV10 potentials and edges of a bulk crystal in our DFT code, 2 runs (2 to 5 atoms): 7 to 9 s each on 16 vCPUs (AMD EPYC, Intel Xeon).", "HSE06 band edges of a bulk crystal in our DFT code, 2 runs (2 to 5 atoms): 9 to 14 s each on 16 vCPUs (AMD EPYC, Intel Xeon).", "r²SCAN+rVV10 relaxation of a slab in our DFT code, 5 runs (60 to 260 atoms): 41 to 2,153 s each on 16 vCPUs (AMD EPYC, Intel Xeon).", "r²SCAN+rVV10 single point of a slab in our DFT code, 5 runs (60 to 260 atoms): 63 to 723 s each on 16 vCPUs (AMD EPYC, Intel Xeon)."]}